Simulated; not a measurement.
{"reaction": "IrCl3 + HN(CH3)2 → Ir(N(CH3)2)Cl2 + HCl", "what": "Protolysis in the gas: the N(CH3)2 of HN(CH3)2 takes the place of Cl on Ir, and that leaves with its H.", "about": "One reaction of two uncharged molecules in the gas. The first is a precursor for atomic layer or chemical vapour deposition, a fragment of one or the product of its earlier exchanges, and the other a co-reactant, etchant, by-product or radical that it may meet. Such reactions run where doses overlap, and are only analogues of those on a surface. The reaction was listed by rule, so the same pair may react faster in another way, and its molecules may never have been made. Each is taken as a monomer, though some, such as BH3 and many of Al's, dimerise. Formulas show which atoms are joined, and no multiple bonds.", "method": {"program": "PySCF 2.15.1, in Gaussian basis sets with density fitting. Elements beyond Kr have scalar-relativistic core potentials, and lighter ones no relativity.", "search": "The learned potential OrbMol-v2 searched each molecule's shapes, conformers and spins. It sought the path from random guesses with the bonds half made, and by drawing the free molecules together, and followed each saddle down on both sides. Isomers of one complex are taken to interconvert freely.", "structures": "The lowest few forms of each molecule and the lowest path's saddles were relaxed in ωB97X-D3(BJ), in def2-TZVP with def2-SVP on C and H. So were that path's intermediates, and the reactants' complex and the deepest one where the potential binds them by over 34 kJ/mol, in one whole spin. That functional also gave the harmonic vibrations (by finite differences), the dipoles, the Mayer bond orders and the Hirshfeld charges, whose free atoms are spherical, spin-restricted Hartree–Fock ones.", "energies": "Single points on those structures in def2-TZVPD, with no counterpoise correction. ωB97M-V is the main method, and each molecule has the spin that is lowest in it. Open shells are unrestricted, and so is a singlet saddle, pair's complex or molecule with a partly filled d shell, where ωB97X-D3(BJ) finds that lower. Those states were tested for stability only in that functional, from which the others start. The d⁰ molecules of Cr, Ru and Os were tested too, unless a doubt says otherwise, but are taken as open shells only where all four functionals prefer that by 8 kJ/mol or more, since exact exchange favours it. Other singlet molecules are restricted and untested. r²SCAN has no exact exchange, and usually puts barriers too low. Spin–orbit coupling is left out, but for the levels of free O, OH and halogen atoms, which are from separate first-order PBE0 runs in our DFT code.", "CCSD(T)": "On restricted Hartree–Fock orbitals with a frozen core, in def2-TZVPP, plus MP2's change on going to def2-QZVPP. It isn't extrapolated to a complete basis. Transition metals' outer s and p shells, and the d shells of Ga to Br and In to I, are correlated in these valence bases with no counterpoise correction, which overbinds their saddles and complexes (by up to 26 kJ/mol, or 39%, in a few tests in MP2).", "thermal_terms": "Ideal gases at 1 bar, of rigid rotors with unscaled harmonic vibrations, each in one conformer. The entropy of modes under about 100 cm⁻¹ is damped by Grimme's formula. All the methods share these terms.", "rates": "Transition-state theory from the free reactants over each saddle, with Eckart's tunnelling. That is in series with their meeting, as hard spheres 5 Å across, and with the products' parting, by detailed balance with such a meeting (or for a single product, with its falling apart at kT/h). They're forward rates, in the limit of high pressure, with any complex in a steady state. An error of 10 kJ/mol changes one eightfold at 300 °C. The shared entropies' error can be tenfold too, and isn't in the spread."}, "known_errors": ["Against measurements on small molecules, ωB97M-V missed three of our five marks. Its reaction enthalpies are off by 7 kJ/mol on average (8%) in 27 cases with no transition metal, which passed, and by 20 (24%) in 14 with one, which missed. Its 16 rates of abstraction are off threefold on average, which passed. Its 12 other rates are off twentyfold, and their changes between like cases by 106%, which missed. The worst are its only two of transition metals: Ti(NMe2)4 with NH3 is ten million times too slow, for no known reason, and Fe(CO)4 with H2, which changes spin, 20,000 times too fast. Its 20 activation energies are off by 7 kJ/mol (42%), which missed. In that order CCSD(T), which lacks that Ti case, is off by 6%, 16%, elevenfold, eightfold and 21%. Four more cases have no calculated rate. Nearly all the rates are of silanes and germanes, and none is of Mo, W, Ru, Rh or Ir, nor of an exchange between centres, a silylation, an addition to an oxo or a transfer of O.", "In 47 random cases with a rate, most of them small, a separate search from other random starts gave one over ten times higher in 1 (2%), by 300,000 times, and over ten times lower in 2.", "DFT refines only the potential's lowest saddle for a stage, unless that fails. "], "molecules": {"IrCl3": {"spin": "triplet", "other_spins_over_it_kJ_mol": {"singlet": {"ωB97M-V": 14.1, "PW6B95-D3(BJ)": 18.3, "PBE0-D3(BJ)": 24.4, "r²SCAN-D4": 32.8}}, "reacting_bonds": ["Ir–Cl 2.18 Å, order 1.14"], "charges_e": ["Ir +0.28"], "dipole_D": 1.08, "symmetry_number": 2}, "HN(CH3)2": {"spin": "singlet", "reacting_bonds": ["H–N 1.01 Å, order 0.98"], "dipole_D": 1.07, "symmetry_number": 1}, "Ir(N(CH3)2)Cl2": {"spin": "singlet", "other_spins_over_it_kJ_mol": {"triplet": {"ωB97M-V": 24.5, "PW6B95-D3(BJ)": 27.5, "PBE0-D3(BJ)": 25.3, "r²SCAN-D4": 20.9}}, "reacting_bonds": ["Ir–N 1.78 Å, order 1.46"], "charges_e": ["Ir +0.15"], "dipole_D": 5.69, "symmetry_number": 2}, "HCl": {"spin": "singlet", "reacting_bonds": ["H–Cl 1.28 Å, order 0.99"], "dipole_D": 1.26, "symmetry_number": 1}}, "reaction_enthalpy_at_298_K_kJ_mol": {"ωB97M-V": -64.6, "PW6B95-D3(BJ)": -61.9, "PBE0-D3(BJ)": -63.1, "r²SCAN-D4": -61.1, "CCSD(T)": -95.0, "range": "33.9 kJ/mol, 49% of their mean size", "signs": "agree"}, "of_which_zero_point_kJ_mol": -11.4, "reaction_entropy_at_298_K_J_mol_K": -38.0, "ωB97M-V_reaction_free_energy_at_1_bar_kJ_mol": {"100 °C": -50.1, "200 °C": -46.1, "300 °C": -42.3, "400 °C": -38.6}, "paths": [{"whole_spin": "singlet", "tries": 216, "path": "The lowest found. A lower one may exist.", "stages": [{"saddle_between": "the reactants' complex and the products' complex, by descents in DFT", "imaginary_mode_cm-1": "180i", "enthalpy_over_the_free_reactants_at_298_K_kJ_mol": {"ωB97M-V": -13.8, "PW6B95-D3(BJ)": -0.9, "PBE0-D3(BJ)": -0.6, "r²SCAN-D4": 4.8, "CCSD(T)": -16.6, "range": "21.4 kJ/mol, of values near zero", "signs": "differ"}, "of_which_zero_point_kJ_mol": -5.1, "entropy_at_298_K_J_mol_K": -190.8, "parting": ["Ir–Cl 2.45 Å, order 0.40", "H–N 2.09 Å, order 0.06"], "forming": ["Ir–N 1.95 Å, order 0.98", "H–Cl 1.31 Å, order 0.89"], "charge_on_the_first_reactants_atoms_e": -0.11, "structure_Å": "Ir 0.00 0.00 0.00; Cl 0.96 -0.88 1.79; Cl 0.60 2.10 0.53; Cl -0.59 -2.19 -0.94; C -2.44 1.56 -0.17; H -2.37 2.10 0.79; H -1.89 2.13 -0.93; H -3.50 1.51 -0.48; N -1.94 0.19 -0.07; H -1.72 -1.57 -1.18; C -2.65 -0.51 1.00; H -3.73 -0.52 0.78; H -2.50 0.00 1.97; H -2.30 -1.55 1.11"}]}, {"whole_spin": "triplet", "tries": 216, "path": "The lowest found. A lower one may exist.", "stages": [{"saddle_between": "the reactants' complex and the products' complex, by descents in DFT", "imaginary_mode_cm-1": "447i", "enthalpy_over_the_free_reactants_at_298_K_kJ_mol": {"ωB97M-V": -29.4, "PW6B95-D3(BJ)": -22.6, "PBE0-D3(BJ)": -32.8, "r²SCAN-D4": -38.4, "CCSD(T)": -29.9, "range": "15.8 kJ/mol, 52% of their mean size", "signs": "agree"}, "of_which_zero_point_kJ_mol": -10.2, "entropy_at_298_K_J_mol_K": -167.9, "parting": ["Ir–Cl 2.52 Å, order 0.38", "H–N 1.85 Å, order 0.09"], "forming": ["Ir–N 1.93 Å, order 0.97", "H–Cl 1.33 Å, order 0.84"], "charge_on_the_first_reactants_atoms_e": -0.15, "spin_on_them": 1.69, "structure_Å": "Ir 0.00 0.00 0.00; Cl -0.75 -1.53 1.47; Cl -1.92 1.08 -0.31; Cl 2.32 -0.97 0.18; C 1.11 2.27 -1.40; H 0.19 2.86 -1.56; H 1.49 2.49 -0.39; H 1.87 2.58 -2.14; N 0.83 0.84 -1.53; H 2.24 -0.17 -0.89; C 0.40 0.45 -2.87; H 1.14 0.79 -3.62; H -0.58 0.91 -3.10; H 0.30 -0.64 -2.93"}], "lowest_complexes_found": [{"what": "the reactants' complex", "enthalpy_over_the_free_reactants_at_298_K_kJ_mol": {"ωB97M-V": -201.5, "PW6B95-D3(BJ)": -183.8, "PBE0-D3(BJ)": -190.9, "r²SCAN-D4": -186.7, "range": "17.7 kJ/mol, 9% of their mean size", "signs": "agree"}, "entropy_at_298_K_J_mol_K": -172.8, "parting": ["Ir–Cl 2.26 Å, order 0.92", "H–N 1.02 Å, order 0.94"], "forming": ["Ir–N 2.10 Å, order 0.54", "H–Cl 2.51 Å, order 0.04"], "charge_on_the_first_reactants_atoms_e": -0.33, "spin_on_them": 1.96}]}], "rates": {"whole_spin": "triplet", "°C": [100, 200, 300, 400], "log10_rate_constant_cm3_per_molecule_and_s": {"ωB97M-V": [-11.1, -11.8, -12.2, -12.5], "PW6B95-D3(BJ)": [-12.1, -12.6, -12.8, -13.0], "PBE0-D3(BJ)": [-10.7, -11.4, -11.9, -12.2], "r²SCAN-D4": [-10.0, -10.8, -11.4, -11.8], "CCSD(T)": [-11.0, -11.8, -12.2, -12.4], "range": [2.1, 1.8, 1.4, 1.2]}, "ωB97M-V_log10_chance_per_collision": [-1.7, -2.4, -2.9, -3.1], "ωB97M-V_limited_at_300_°C_by": "a saddle", "ωB97M-V_tunnelling_factor_at_the_highest_saddle": [1.0, 1.0, 1.0, 1.0]}, "doubts": ["An open 5d shell has strong spin–orbit coupling, which is left out, and can move these energies by tens of kJ/mol.", "Some of these results are doubtful; see the notes after them."], "notes_on_the_results": {"doubts": ["The rate is the triplet path's, which the products in their lowest spins can reach only by a change of spin. That crossing wasn't calculated, and can make it far slower, unless they can first form in that spin at little cost.", "Its highest saddle lies below the free reactants in electronic energy, where transition-state theory overstates the rate. No barrier was sought on the way into the complex before it.", "At 100 °C and 1 bar a complex's free energy in ωB97M-V is 86 kJ/mol under both the free reactants' and the products'. So once collisions have cooled it the pair can be held there, and the products may come far more slowly than this rate, which counts only free reactants."]}, "run_times": ["search over shapes, conformers and spins, with the learned potential OrbMol-v2, 4 runs (2 to 12 atoms): 10 to 70 s each on 4 vCPUs (AMD EPYC, Intel Xeon).", "ωB97X-D3(BJ) relaxations and vibrations, and single points in four functionals, in PySCF (4 atoms): 2,136 s on 16 vCPUs (AMD EPYC).", "ωB97X-D3(BJ) relaxations and vibrations, and single points in four functionals, in PySCF, 2 runs (2 to 10 atoms): 8 to 95 s each on 4 vCPUs (AMD EPYC).", "ωB97X-D3(BJ) relaxations and vibrations, and single points in four functionals, in PySCF (12 atoms): 1,009 s on 8 vCPUs (AMD EPYC).", "search for a reaction's path, with the learned potential OrbMol-v2, 4 runs (14 atoms): 234 to 576 s each on 16 vCPUs (AMD EPYC, Intel Xeon).", "ωB97X-D3(BJ) saddle search and vibrations, and single points in four functionals, in PySCF, 2 runs (14 atoms): 2,087 to 4,321 s each on 8 vCPUs (AMD EPYC).", "CCSD(T) in a triple-zeta basis, and MP2 in that and a quadruple-zeta one, in PySCF (14 atoms): 5,190 s on 32 vCPUs (Intel Xeon).", "ωB97X-D3(BJ) relaxation of a complex, its vibrations, and single points in four functionals, in PySCF (14 atoms): 2,250 s on 8 vCPUs (AMD EPYC).", "CCSD(T) in PySCF, with no result as it passed its time limit: 24,004 s on 32 vCPUs (AMD EPYC).", "CCSD(T) in a triple-zeta basis, and MP2 in that and a quadruple-zeta one, in PySCF (14 atoms): 21,595 s on 60 vCPUs (Intel Xeon).", "CCSD(T) in a triple-zeta basis, and MP2 in that and a quadruple-zeta one, in PySCF (4 atoms): 628 s on 8 vCPUs (AMD EPYC).", "CCSD(T) in a triple-zeta basis, and MP2 in that and a quadruple-zeta one, in PySCF, 2 runs (2 to 10 atoms): 4 to 91 s each on 4 vCPUs (AMD EPYC).", "CCSD(T) in a triple-zeta basis, and MP2 in that and a quadruple-zeta one, in PySCF (12 atoms): 1,487 s on 16 vCPUs (Intel Xeon)."]}